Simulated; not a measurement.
{"material": "Pnma Sr₂Si(001) on P4/nmm ThOTe(001)", "family": "junctions of semiconductors and insulators", "design": {"substrate": "ThOTe", "film": "Sr2Si", "fit": 1}, "method": "One abrupt interface between two stoichiometric slabs in vacuum, at 0 K, with the film strained to the substrate. Each crystal was relaxed beforehand in r²SCAN+rVV10 in VASP. The learned potential PET-MAD ranked its faces and endings, and with D3 chose the arrangement, and but for a ferromagnet set the film's thinning and inner displacements and each slab's far face, which DFT holds as they are. r²SCAN+rVV10 in our DFT code (PAW, 480 eV, dipole correction) relaxed up to 6 Å on each side of the interface, and the same atoms of each slab alone, for up to three pairs of endings. The values are those of the pair with the highest work of separation less what its two cuts cost in the potential. Band edges are those of the unstrained bulk crystals in HSE06, plus any spin–orbit shift from r²SCAN in VASP, lined up by the atoms' potentials in each slab's middle, and followed to the interface along any field there.", "check_against_measurements": {"summary": "The valence offsets were compared with published measurements on 103 pairs, whatever face was measured, and the conduction offsets on 40, many of them derived from measured gaps. They were 0.91 and 0.93 eV off (root mean square). Half of the valence offsets were within 0.38 eV, but 19 missed by over 1 eV, and the worst by 3.9 eV. Sorted afterwards, those with a face that is said to be made neutral by a partly filled plane, or with a warning of a field, did no better than predicting no change, and those with a gap of over 6 eV were about 1.2 eV off. The work and the dipole are unchecked. About a fifth of the library was added after this comparison: most of its magnets, ordered alloys and semimetals, every crystal of over 24 atoms, and those with Pr, Nd or a noble gas.", "properties": {"valence offset": {"bar": "missed, with a mean error in a change of 0.92 eV, against a bar of 0.35 and 1.76 for predicting no change", "least_change_taken_as_resolved": "0.95 eV"}, "conduction offset": {"bar": "missed, with a mean error in a change of 0.70 eV, against a bar of 0.35 and 1.42 for predicting no change", "least_change_taken_as_resolved": "0.95 eV"}}}, "warnings": ["Nothing tests whether the two crystals would react, or whether this interface could be grown. Other faces, endings or oxygen contents can give very different values."], "caution": "Some of these results are doubtful; see the notes after them.", "substrate": {"formula": "ThOTe", "space_group": "P4/nmm", "lattice_lengths_A": [4.131, 4.131, 7.666], "face": "(001)", "cells_in_the_ending": 1, "outer_planes_before_relaxing": "Te, Th at 1.5 Å, O₂ at 2.8 Å", "hse06_gap_eV": 0.54, "spin_orbit_coupling_included": true, "bare_ionisation_energy_eV": 5.44, "bare_electron_affinity_eV": 4.9}, "film": {"formula": "Sr2Si", "space_group": "Pnma", "lattice_lengths_A": [8.091, 5.12, 9.56], "face": "(001)", "cells_in_the_ending": 1, "outer_planes_before_relaxing": "Sr, SrSi at 0.8 Å, SrSi at 2.5 Å", "hse06_gap_eV": 0.79, "spin_orbit_coupling_included": true, "bare_ionisation_energy_eV": 2.67, "bare_electron_affinity_eV": 1.88}, "fit": "3 cells of Sr₂Si(001) on 7 of ThOTe(001), with [1-10] along [120], in 119.4 Å² and 216 atoms; the film is strained by +0.7% and −4.5% in the plane and +1.5% along its normal", "values": {"valence_offset_eV": 0.79, "conduction_offset_eV": 1.04, "work_of_separation_J_per_m2": 0.67, "shortest_distance_across_A": 3.35, "interface_dipole_eV": -1.98, "alignment": "a broken gap (type III), with the lower conduction edge in ThOTe and the higher valence edge in Sr₂Si"}, "standard_errors": {"valence_offset_eV": 0.2, "conduction_offset_eV": 0.2}, "definitions": {"valence_offset_eV": "The film's valence edge less the substrate's.", "conduction_offset_eV": "The film's conduction edge less the substrate's.", "work_of_separation_J_per_m2": "The energy to part the interface into two relaxed slabs, with the film still strained.", "shortest_distance_across_A": "The shortest distance between an atom of the substrate and one of the film.", "interface_dipole_eV": "How far joining raises the film's levels against the substrate's, from where a common vacuum level puts them.", "standard_errors": "Rough allowances for tied endings, a field in a slab or charge in r²SCAN's bands. They aren't statistical, and leave out the method's own error."}, "search": ["the learned potential PET-MAD, with D3's dispersion, relaxed 32 placings, and has a work of separation of 0.89 J/m² for this one", "ThOTe ends, before relaxing and in one cell of its face, in Te, Th at 1.5 Å, O₂ at 2.8 Å", "Sr₂Si ends, before relaxing and in one cell of its face, in Sr, SrSi at 0.8 Å, SrSi at 2.5 Å"], "other_endings": [], "bonding": "shortest distance across 3.35 Å (Sr–Te, the film's atom first); contacts within 1.17 times their covalent radii and 0.7 Å of both atoms' shortest: Sr–Te 8.4 per nm² at 3.35–3.76 Å, Sr–Th 0.8 per nm² at 4.10 Å", "structure": {"cell_A": [[4.131, 8.261, 0.0], [-12.392, 4.131, 0.0], [0.0, 0.0, 60.48]], "symbols": "Te Th O O Th Te Te Th O O Th Te Te Th O O Th Te Te Th O O Th Te Te Th O O Th Te Te Th O O Th Te Te Th O O Th Te Te Th O O Th Te Te Th O O Th Te Te Th O O Th Te Te Th O O Th Te Te Th O O Th Te Te Th O O Th Te Te Th O O Th Te Te Th O O Th Te Te Th O O Th Te Te Th O O Th Te Te Th O O Th Te Te Th O O Th Te Te Th O O Th Te Te Th O O Th Te Sr Si Sr Sr Si Sr Sr Si Sr Sr Si Sr Sr Si Sr Sr Si Sr Sr Si Sr Sr Si Sr Sr Si Sr Sr Si Sr Sr Si Sr Sr Si Sr Sr Si Sr Sr Si Sr Sr Si Sr Sr Si Sr Sr Si Sr Sr Si Sr Sr Si Sr Sr Si Sr Sr Si Sr Sr Si Sr Sr Si Sr Sr Si Sr Sr Si Sr Sr Si Sr Sr Si Sr Sr Si Sr Sr Si Sr Sr Si Sr", "substrate_atoms": 126, "positions_from_the_learned_potential_A": [[-6.2, 4.13, 7.21], [-8.27, 6.2, 8.76], [-8.26, 4.13, 10.0], [-6.2, 6.2, 10.0], [-6.2, 4.13, 11.27], [-8.26, 6.2, 12.74], [-6.2, 4.13, 14.86], [-8.26, 6.2, 16.35], [-8.26, 4.13, 17.63], [-6.2, 6.2, 17.63], [-6.2, 4.13, 18.91], [-8.26, 6.2, 20.4], [-6.2, 4.13, 22.53], [-8.26, 6.2, 23.9], [-8.27, 4.13, 25.26], [-6.2, 6.21, 25.29], [-6.19, 4.13, 26.34], [-8.32, 6.14, 28.15], [-6.2, 8.26, 7.21], [-8.27, 10.33, 8.76], [-8.26, 8.26, 10.0], [-6.2, 10.33, 10.0], [-6.2, 8.26, 11.27], [-8.26, 10.33, 12.74], [-6.2, 8.26, 14.86], [-8.26, 10.33, 16.35], [-8.26, 8.26, 17.63], [-6.2, 10.33, 17.63], [-6.2, 8.26, 18.91], [-8.26, 10.33, 20.4], [-6.2, 8.26, 22.53], [-8.26, 10.31, 23.95], [-8.25, 8.23, 25.28], [-6.17, 10.31, 25.28], [-6.2, 8.25, 26.52], [-8.23, 10.36, 28.04], [-2.07, 4.13, 7.21], [-4.13, 6.2, 8.76], [-4.13, 4.13, 10.0], [-2.07, 6.2, 10.0], [-2.07, 4.13, 11.27], [-4.13, 6.2, 12.74], [-2.07, 4.13, 14.86], [-4.13, 6.2, 16.35], [-4.13, 4.13, 17.63], [-2.07, 6.2, 17.63], [-2.07, 4.13, 18.91], [-4.13, 6.2, 20.4], [-2.07, 4.13, 22.53], [-4.13, 6.21, 23.92], [-4.12, 4.14, 25.25], [-2.05, 6.19, 25.29], [-2.07, 4.13, 26.43], [-4.11, 6.17, 28.18], [-2.07, 8.26, 7.21], [-4.13, 10.33, 8.76], [-4.13, 8.26, 10.0], [-6.2, 2.07, 10.0], [-2.07, 8.26, 11.27], [-4.13, 10.33, 12.74], [-2.07, 8.26, 14.86], [-4.13, 10.33, 16.35], [-4.13, 8.26, 17.63], [-2.07, 10.33, 17.63], [-2.07, 8.26, 18.91], [-4.13, 10.33, 20.4], [-2.07, 8.26, 22.53], [-4.15, 10.31, 23.9], [-4.14, 8.27, 25.31], [-2.09, 10.32, 25.24], [-2.07, 8.26, 26.43], [-4.1, 10.41, 28.18], [-10.33, 4.13, 7.21], [-0.0, 2.06, 8.76], [-8.26, 12.39, 10.0], [-10.33, 6.2, 10.0], [-10.33, 4.13, 11.27], [-0.0, 2.07, 12.74], [-10.33, 4.13, 14.86], [-0.0, 2.07, 16.35], [0.0, 0.0, 17.63], [-10.33, 6.2, 17.63], [-10.33, 4.13, 18.91], [-0.0, 2.07, 20.4], [-10.33, 4.13, 22.53], [-0.01, 2.07, 23.88], [-0.01, 0.03, 25.27], [-10.34, 6.2, 25.26], [-10.34, 4.13, 26.39], [0.01, 2.11, 28.25], [2.06, 4.13, 7.21], [-0.0, 6.2, 8.76], [-0.0, 4.13, 10.0], [2.06, 6.2, 10.0], [2.06, 4.13, 11.27], [-0.0, 6.2, 12.74], [2.07, 4.13, 14.86], [-0.0, 6.2, 16.35], [-0.0, 4.13, 17.63], [2.07, 6.2, 17.63], [2.07, 4.13, 18.91], [-0.0, 6.2, 20.4], [2.07, 4.13, 22.53], [-0.01, 6.2, 23.9], [-0.0, 4.14, 25.29], [2.05, 6.2, 25.27], [-10.33, 8.25, 26.38], [0.04, 6.17, 28.18], [2.06, 8.26, 7.21], [-4.13, 2.06, 8.76], [-0.0, 8.26, 10.0], [-2.07, 2.07, 10.0], [2.06, 8.26, 11.27], [-4.13, 2.07, 12.74], [2.07, 8.26, 14.86], [-4.13, 2.07, 16.35], [-0.0, 8.26, 17.63], [-2.07, 2.07, 17.63], [2.07, 8.26, 18.91], [-4.13, 2.07, 20.4], [2.07, 8.26, 22.53], [-4.13, 2.06, 23.91], [-0.0, 8.23, 25.27], [-2.05, 2.07, 25.28], [2.07, 8.27, 26.41], [-4.19, 2.1, 28.04], [-8.38, 6.05, 53.27], [-8.4, 3.12, 52.46], [-4.19, 5.68, 52.59], [-10.55, 4.73, 50.83], [-6.41, 7.26, 50.72], [-6.76, 4.1, 49.97], [-3.37, 6.13, 48.51], [-9.82, 5.19, 47.82], [-7.06, 6.82, 47.53], [-7.79, 3.51, 46.04], [-5.02, 5.15, 45.75], [-11.43, 4.22, 45.08], [-7.99, 6.28, 43.64], [-8.46, 3.08, 42.97], [-4.35, 5.58, 42.68], [-10.5, 4.76, 41.19], [-6.38, 7.25, 40.89], [-6.86, 4.05, 40.23], [-3.42, 6.11, 38.79], [-9.82, 5.19, 38.12], [-7.06, 6.82, 37.82], [-7.79, 3.51, 36.34], [-5.02, 5.15, 36.04], [-11.46, 4.19, 35.24], [-8.13, 6.19, 33.79], [-8.45, 3.06, 33.15], [-4.34, 5.62, 33.02], [-10.71, 4.65, 30.97], [-6.47, 7.24, 31.44], [-6.4, 4.28, 30.39], [1.25, 6.05, 53.27], [1.24, 3.12, 52.46], [-6.94, 9.81, 52.59], [-0.92, 4.73, 50.83], [3.23, 7.26, 50.72], [-9.52, 8.23, 49.97], [-6.13, 10.26, 48.51], [-0.19, 5.19, 47.82], [2.58, 6.82, 47.53], [-10.54, 7.64, 46.04], [-7.78, 9.28, 45.75], [-1.79, 4.22, 45.08], [1.65, 6.28, 43.64], [1.18, 3.08, 42.97], [-7.1, 9.71, 42.68], [-0.86, 4.76, 41.19], [3.26, 7.25, 40.89], [-9.61, 8.18, 40.23], [-6.17, 10.24, 38.79], [-0.19, 5.19, 38.12], [2.58, 6.82, 37.82], [-10.54, 7.64, 36.34], [-7.78, 9.28, 36.04], [-1.86, 4.21, 35.25], [1.52, 6.19, 33.88], [1.21, 3.05, 33.14], [-7.03, 9.73, 33.03], [-1.04, 4.62, 31.06], [3.21, 7.21, 31.61], [-9.27, 8.41, 30.54], [-5.63, 1.92, 53.27], [-1.51, 7.25, 52.46], [-1.43, 1.55, 52.59], [-3.67, 8.86, 50.83], [-3.65, 3.13, 50.72], [0.12, 8.23, 49.97], [-0.62, 2.0, 48.51], [-2.94, 9.32, 47.82], [-4.3, 2.69, 47.53], [-0.91, 7.64, 46.04], [-2.27, 1.02, 45.75], [-4.55, 8.35, 45.08], [-5.23, 2.15, 43.64], [-1.58, 7.22, 42.97], [-1.59, 1.45, 42.68], [-3.61, 8.89, 41.19], [-3.62, 3.12, 40.89], [0.03, 8.18, 40.23], [-0.67, 1.98, 38.79], [-2.94, 9.32, 38.12], [-4.3, 2.69, 37.82], [-0.91, 7.64, 36.34], [-2.27, 1.02, 36.04], [-4.59, 8.33, 35.27], [-5.4, 2.08, 33.85], [-1.57, 7.17, 33.16], [-1.51, 1.5, 33.06], [-3.82, 8.75, 31.07], [-3.67, 3.08, 31.6], [0.41, 8.37, 30.66]], "relaxed_positions_A": [[-6.2, 4.13, 7.21], [-8.27, 6.2, 8.76], [-8.26, 4.13, 10.0], [-6.2, 6.2, 10.0], [-6.2, 4.13, 11.27], [-8.26, 6.2, 12.74], [-6.2, 4.13, 14.86], [-8.26, 6.2, 16.35], [-8.26, 4.13, 17.63], [-6.2, 6.2, 17.63], [-6.2, 4.13, 18.91], [-8.26, 6.2, 20.4], [-6.2, 4.13, 22.53], [-8.26, 6.2, 23.91], [-8.27, 4.13, 25.28], [-6.2, 6.21, 25.3], [-6.19, 4.13, 26.41], [-8.33, 6.14, 28.19], [-6.2, 8.26, 7.21], [-8.27, 10.33, 8.76], [-8.26, 8.26, 10.0], [-6.2, 10.33, 10.0], [-6.2, 8.26, 11.27], [-8.26, 10.33, 12.74], [-6.2, 8.26, 14.86], [-8.26, 10.33, 16.35], [-8.26, 8.26, 17.63], [-6.2, 10.33, 17.63], [-6.2, 8.26, 18.91], [-8.26, 10.33, 20.4], [-6.2, 8.26, 22.53], [-8.26, 10.32, 23.94], [-8.25, 8.23, 25.29], [-6.17, 10.31, 25.29], [-6.19, 8.25, 26.54], [-8.23, 10.34, 28.08], [-2.07, 4.13, 7.21], [-4.13, 6.2, 8.76], [-4.13, 4.13, 10.0], [-2.07, 6.2, 10.0], [-2.07, 4.13, 11.27], [-4.13, 6.2, 12.74], [-2.07, 4.13, 14.86], [-4.13, 6.2, 16.35], [-4.13, 4.13, 17.63], [-2.07, 6.2, 17.63], [-2.07, 4.13, 18.91], [-4.13, 6.2, 20.4], [-2.07, 4.13, 22.53], [-4.13, 6.2, 23.92], [-4.12, 4.13, 25.27], [-2.05, 6.19, 25.3], [-2.07, 4.13, 26.48], [-4.12, 6.18, 28.19], [-2.07, 8.26, 7.21], [-4.13, 10.33, 8.76], [-4.13, 8.26, 10.0], [-6.2, 2.07, 10.0], [-2.07, 8.26, 11.27], [-4.13, 10.33, 12.74], [-2.07, 8.26, 14.86], [-4.13, 10.33, 16.35], [-4.13, 8.26, 17.63], [-2.07, 10.33, 17.63], [-2.07, 8.26, 18.91], [-4.13, 10.33, 20.4], [-2.07, 8.26, 22.53], [-4.14, 10.32, 23.91], [-4.14, 8.27, 25.31], [-2.09, 10.31, 25.26], [-2.08, 8.26, 26.47], [-4.1, 10.39, 28.2], [-10.33, 4.13, 7.21], [-0.0, 2.06, 8.76], [-8.26, 12.39, 10.0], [-10.33, 6.2, 10.0], [-10.33, 4.13, 11.27], [0.0, 2.07, 12.74], [-10.33, 4.13, 14.86], [0.0, 2.07, 16.35], [0.0, 0.0, 17.63], [-10.33, 6.2, 17.63], [-10.33, 4.13, 18.91], [0.0, 2.07, 20.4], [-10.33, 4.13, 22.53], [-0.01, 2.07, 23.91], [-0.01, 0.02, 25.29], [-10.34, 6.2, 25.27], [-10.34, 4.13, 26.44], [0.02, 2.11, 28.23], [2.06, 4.13, 7.21], [-0.0, 6.2, 8.76], [0.0, 4.13, 10.0], [2.06, 6.2, 10.0], [2.06, 4.13, 11.27], [0.0, 6.2, 12.74], [2.07, 4.13, 14.86], [0.0, 6.2, 16.35], [0.0, 4.13, 17.63], [2.07, 6.2, 17.63], [2.07, 4.13, 18.91], [0.0, 6.2, 20.4], [2.07, 4.13, 22.53], [-0.0, 6.2, 23.92], [-0.0, 4.14, 25.3], [2.05, 6.2, 25.29], [-10.32, 8.25, 26.44], [0.02, 6.17, 28.2], [2.06, 8.26, 7.21], [-4.13, 2.06, 8.76], [0.0, 8.26, 10.0], [-2.07, 2.07, 10.0], [2.06, 8.26, 11.27], [-4.13, 2.07, 12.74], [2.07, 8.26, 14.86], [-4.13, 2.07, 16.35], [0.0, 8.26, 17.63], [-2.07, 2.07, 17.63], [2.07, 8.26, 18.91], [-4.13, 2.07, 20.4], [2.07, 8.26, 22.53], [-4.13, 2.05, 23.92], [-0.0, 8.23, 25.29], [-2.05, 2.06, 25.31], [2.07, 8.27, 26.48], [-4.19, 2.08, 28.09], [-8.41, 6.06, 53.32], [-8.42, 3.13, 52.5], [-4.21, 5.69, 52.64], [-10.58, 4.74, 50.88], [-6.43, 7.27, 50.77], [-6.79, 4.11, 50.02], [-3.4, 6.14, 48.56], [-9.85, 5.2, 47.87], [-7.08, 6.83, 47.58], [-7.82, 3.52, 46.09], [-5.05, 5.16, 45.8], [-11.46, 4.23, 45.13], [-8.01, 6.29, 43.69], [-8.49, 3.09, 43.02], [-4.37, 5.59, 42.73], [-10.52, 4.77, 41.24], [-6.4, 7.26, 40.94], [-6.88, 4.06, 40.28], [-3.44, 6.12, 38.83], [-9.85, 5.2, 38.17], [-7.08, 6.83, 37.87], [-7.82, 3.52, 36.39], [-5.05, 5.16, 36.09], [-11.47, 4.22, 35.35], [-8.1, 6.24, 33.91], [-8.42, 3.1, 33.17], [-4.32, 5.65, 33.09], [-10.72, 4.68, 31.05], [-6.46, 7.26, 31.54], [-6.4, 4.29, 30.5], [1.23, 6.06, 53.32], [1.22, 3.13, 52.5], [-6.97, 9.82, 52.64], [-0.94, 4.74, 50.88], [3.2, 7.27, 50.77], [-9.54, 8.24, 50.02], [-6.15, 10.27, 48.56], [-0.21, 5.2, 47.87], [2.55, 6.83, 47.58], [-10.57, 7.65, 46.09], [-7.8, 9.29, 45.8], [-1.82, 4.23, 45.13], [1.63, 6.29, 43.69], [1.15, 3.09, 43.02], [-7.12, 9.72, 42.73], [-0.89, 4.77, 41.24], [3.24, 7.26, 40.94], [-9.64, 8.19, 40.28], [-6.2, 10.25, 38.83], [-0.21, 5.2, 38.17], [2.55, 6.83, 37.87], [-10.57, 7.65, 36.39], [-7.8, 9.29, 36.09], [-1.87, 4.24, 35.35], [1.56, 6.23, 33.98], [1.23, 3.07, 33.19], [-7.02, 9.79, 33.1], [-1.01, 4.64, 31.16], [3.19, 7.24, 31.62], [-9.24, 8.4, 30.64], [-5.66, 1.93, 53.32], [-1.54, 7.26, 52.5], [-1.46, 1.56, 52.64], [-3.7, 8.87, 50.88], [-3.68, 3.14, 50.77], [0.09, 8.24, 50.02], [-0.65, 2.01, 48.56], [-2.97, 9.33, 47.87], [-4.33, 2.7, 47.58], [-0.93, 7.65, 46.09], [-2.29, 1.03, 45.8], [-4.57, 8.36, 45.13], [-5.26, 2.16, 43.69], [-1.6, 7.23, 43.02], [-1.62, 1.46, 42.73], [-3.64, 8.9, 41.24], [-3.65, 3.13, 40.94], [0.0, 8.19, 40.28], [-0.69, 1.99, 38.83], [-2.97, 9.33, 38.17], [-4.33, 2.7, 37.87], [-0.93, 7.65, 36.39], [-2.29, 1.03, 36.09], [-4.6, 8.35, 35.37], [-5.35, 2.12, 33.94], [-1.57, 7.2, 33.22], [-1.5, 1.53, 33.12], [-3.82, 8.76, 31.15], [-3.65, 3.11, 31.63], [0.38, 8.37, 30.76]], "largest_force_eV_per_A": 0.035}, "notes_on_the_results": {"warnings": ["In r²SCAN's narrower gaps the two crystals' bands overlap, so charge that passes between them may make the offsets too small."]}, "run_times": ["structure search with the learned potential PET-MAD and D3 (216 atoms): 225 s on 16 vCPUs (AMD EPYC).", "r²SCAN+rVV10 potentials and edges of a bulk crystal in our DFT code, 2 runs (6 to 12 atoms): 5 to 6 s each on 16 vCPUs (AMD EPYC).", "HSE06 band edges of a bulk crystal in our DFT code, 2 runs (6 to 12 atoms): 10 to 14 s each on 16 vCPUs (AMD EPYC).", "r²SCAN+rVV10 relaxation of a slab in our DFT code, 2 runs (126 to 216 atoms): 309 to 1,632 s each on 16 vCPUs (AMD EPYC, Intel Xeon).", "r²SCAN+rVV10 single point of a slab in our DFT code, 2 runs (126 to 216 atoms): 85 to 563 s each on 16 vCPUs (AMD EPYC).", "r²SCAN+rVV10 relaxation of a slab in our DFT code (90 atoms): 289 s on 16 vCPUs (AMD EPYC).", "r²SCAN+rVV10 single point of a slab in our DFT code (90 atoms): 216 s on 16 vCPUs (Intel Xeon)."]}